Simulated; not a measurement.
{"formula": "Ba4ZnGa3", "space_group": "Pmm2", "property": "Bader charges", "method": {"name": "r²SCAN, with Bader's analysis of the density", "program": "our DFT code", "known_error": "In our tests on over 100 crystals, our DFT code's and VASP's mean charges of an element differed by 0.01 e in the median, and by about 0.3 e at most, in perchlorates, where our DFT code's match a calculation with all the electrons."}, "notes": ["Sites are numbered by element in the order of the structure's list, and are given only where an element's atoms differ by 0.05 e or more.", "A Bader charge is not an oxidation state: in a salt it's usually smaller, and in an alloy it also counts how the atoms share the space.", "Our own script averages the atoms' charges, and gives any maximum of the density on a bond between two like atoms of a non-metal or metalloid to those atoms.", "Electrons between the atoms, as in an electride, count as an atom's unless the density has a maximum there."], "caution": "The crystal's structure or ground state is in some doubt; see the notes after the results.", "values": {"mean_charges_e": {"Ba": 1.02, "Zn": -0.84, "Ga": -1.09}, "charges_of_unlike_sites_e": {"Ba1": 1.03, "Ba2": 1.05, "Ba3": 1.03, "Ba4": 0.98, "Ga1": -1.15, "Ga2": -1.05, "Ga3": -1.06}, "mean_basin_volumes_Å3": {"Ba": 34.3, "Zn": 31.8, "Ga": 35.9}}, "structure": {"cell": {"a": 5.377, "b": 4.606, "c": 11.166}, "sites": [["Ba", "1a", 0, 0, 0], ["Ba", "1b", 0, 0.5, 0.2972], ["Ba", "1c", 0.5, 0, 0.5026], ["Ba", "1d", 0.5, 0.5, 0.7976], ["Zn", "1a", 0, 0, 0.6884], ["Ga", "1b", 0, 0.5, 0.6074], ["Ga", "1c", 0.5, 0, 0.1993], ["Ga", "1d", 0.5, 0.5, 0.0999]], "relaxed_in": "r²SCAN", "starting_structure": "a guess, made by putting other elements into a known structure and scaling its cell"}, "ground_state": {"method": "r²SCAN", "program": "our DFT code", "energy_above_hull_meV_per_atom": 31, "magnetic_order": "ferromagnetic", "kind_of_order_is_decided_in_this_method": false}, "notes_on_the_results": {"notes": ["The remaining notes are on the crystal's structure and ground state.", "The crystal's relaxation moved far from the starting structure.", "The magnetic order is undecided, since the lowest states are too close to rank with confidence. DFT often gives a metal weak moments that the real one lacks, so this one's may not be real."]}, "run_times": {"this_property": ["Our DFT code, r²SCAN single point with Bader charges (8 atoms, 336 k-points, spin-polarised): 79 s on 16 vCPUs (Intel Xeon)."]}}